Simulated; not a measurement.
{"formula": "RbCeSiS4", "space_group": "P2_1", "property": "effective masses", "method": {"name": "r²SCAN+rVV10 without spin–orbit coupling or phonons, as the bare bands' conductivity masses, averaged over each edge's carriers at 300 K", "program": "The DFT code and BoltzTraP2 26.3.1"}, "notes": ["A carrier's mass is the harmonic mean over directions.", "The distance to the next band is the least at one k-point, among the states within 0.1 eV of the edge.", "A density-of-states mass is that of one band with both spins which would hold as many carriers.", "The moments are held in their order, which a real crystal may have lost at 300 K. Another order, even of nearly the same energy, can halve or double a heavy mass.", "Values are capped at 50 mₑ. A heavier mass is only rough, and the interpolation's noise can make it far too light.", "Coordinates of k are in the reciprocal axes of the conventional cell.", "The remaining notes are on the crystal's structure and ground state.", "r²SCAN leaves the 4f electron of trivalent Ce at the Fermi level, which can make an insulator a metal. A partly filled 4f shell has several states in r²SCAN, and a calculation can end in one that is up to 0.1 eV per atom above the lowest.", "r²SCAN+rVV10 can choose the wrong magnetic order, or give one to a crystal that really has none."], "caution": "Some of these results are doubtful; see the notes after them.", "values": {"electron_mass_mₑ": 42, "electron_masses_by_direction_mₑ": {"along b": 19, "along a": "over 50", "normal to the ab plane": "over 50"}, "electron_density_of_states_mass_mₑ": 14, "effective_density_of_conduction_states_at_300_K_per_cm3": 1.4e+21, "conduction_bottom_at": "near k = (0.11, 0, −0.06)", "distance_to_the_next_conduction_band_of_its_spin_eV": 0.0, "distance_to_the_conduction_bottom_of_the_other_spin_eV": 0.75, "hole_mass_mₑ": "over 50", "hole_masses_by_direction_mₑ": {"along b": 25, "at 5° from a": "over 50", "at 5° from the normal to the ab plane": "over 50"}, "hole_density_of_states_mass_mₑ": 16, "effective_density_of_valence_states_at_300_K_per_cm3": 1.6e+21, "valence_top_at": "zone-boundary point k = (0.5, 0, −0.5)", "distance_to_the_next_valence_band_of_its_spin_eV": 0.0, "distance_to_the_valence_top_of_the_other_spin_eV": 1.54}, "structure": {"cell": {"a": 6.518, "b": 6.662, "c": 8.924, "beta": 108.34}, "sites": [["Rb", "2a", 0.2238, 0, 0.433], ["Ce", "2a", 0.2658, 0.0201, 0.9484], ["Si", "2a", 0.2924, 0.4896, 0.1812], ["S", "2a", 0.1005, 0.4924, 0.3313], ["S", "2a", 0.0996, 0.4542, 0.9403], ["S", "2a", 0.4867, 0.7521, 0.2116], ["S", "2a", 0.4793, 0.7516, 0.7746]], "relaxed_in": "r²SCAN+rVV10", "starting_structure": "a guess, made by putting other elements into another crystal's structure, and relaxing or resizing it with learned potentials"}, "ground_state": {"method": "r²SCAN+rVV10", "program": "dft", "energy_above_hull_meV_per_atom": 0, "magnetic_order": "ferromagnetic", "kind_of_order_is_decided_in_this_method": false}, "notes_on_the_results": {"notes": ["Electrons, whose edge lies at a point near k = (0.11, 0, −0.06): 19.0 mₑ along b, 55 along a and 670 normal to the ab plane, with a harmonic mean of 41.6. Their density-of-states mass, that of one band with both spins which would hold as many carriers as all their valleys do, is 14.3 mₑ. At the edge's own wavevector, the next band of its spin lies 0.02 eV higher. Among the states within 0.1 eV of the edge, that vertical distance falls to zero. The other spin's edge lies about 0.75 eV higher.", "The valence band comes within 0.02 eV of its top at a point near k = (0.11, 0, −0.06) too.", "Holes, whose edge lies at the zone-boundary point k = (0.5, 0, −0.5): 24.9 mₑ along b, 2500 at 5° from a and 5700 at 5° from the normal to the ab plane, with a harmonic mean of 74. Their band comes within 0.02 eV of that edge at a point near k = (0.11, 0, −0.06), where the gap counts as direct. Their density-of-states mass, that of one band with both spins which would hold as many carriers as all their valleys do, is 16.0 mₑ. At the edge's own wavevector, the next band of its spin lies 0.07 eV lower. Among the states within 0.1 eV of the edge, that vertical distance falls to zero. The other spin's edge lies about 1.54 eV lower.", "HSE06 puts the conduction bottom at zone-boundary point k = (0.5, 0, 0), so the electrons' masses may differ from these.", "HSE06 puts the valence top at Γ, so the holes' masses may differ from these.", "The gap of these bands, 0.95 eV, is well under HSE06's, 3.58, so their edges may be other states than the real ones, or have other shapes.", "The conduction band may be cerium's 4f, which r²SCAN misplaces.", "The remaining notes are on the crystal's structure and ground state.", "The magnetic order is undecided, since the lowest states are too close to rank with confidence.", "Beside the open 4f shell of trivalent Ce, the gap in r²SCAN+rVV10 usually opens at the 4f levels, and one of this size was typically a third of HSE06's in our tests."], "on_the_method": {"known_error": "We have no test on magnets or on bands as narrow as its electrons' and holes', whose masses depend strongly on the functional, and whose real carriers often hop as small polarons."}}, "run_times": {"this_property": ["r²SCAN+rVV10 single point with band energies, 5 runs (14 atoms, 120 k-points, spin-polarised): from 4.7 min (bands at 46 k-points) to 11 min (bands at 320 k-points) on 16 vCPUs (Intel Xeon), summing to 40 min.", "BoltzTraP2, band interpolation and Boltzmann transport (14 atoms, 8 bands, 71 irreducible k-points): 4 s on 4 vCPUs (AMD EPYC).", "Together these used 11 vCPU-hours."]}}